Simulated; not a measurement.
{"property": "nucleation of a metal on a surface: a small cluster, flat against heaped", "metal": "Ta", "atoms": 5, "substrate": "bare Si(100), with buckled dimers (p(2×2))", "series": ["Ta clusters on bare Si(100), with buckled dimers (p(2×2)), by the number of atoms", "Clusters of 5 atoms on bare Si(100), with buckled dimers (p(2×2)), by the metal", "Clusters of 5 Ta atoms, by the substrate"], "slab": "The slab was cut from the bulk crystal, with 7 atomic layers and an H-capped back. The lowest 2 layers and their H are held. Its cell has 72 atoms. The p(2×2) buckling stands in for the real face's closely related c(4×2).", "method": "Plane-wave PAW DFT, with a dipole correction, a 2×2 k-mesh shifted off Γ and 0.03 eV of Gaussian smearing, from which the energies are extrapolated to none. r²SCAN+rVV10 (cutoff 510 eV) chose the structures. PBEsol (510 eV) and rev-vdW-DF2 (510 eV) relaxed those again wherever they give a value, with no wider search. All are on r²SCAN+rVV10's lattice. In the DFT code each final energy had a search for lower electronic states with collinear spins, which doesn't try every magnetic order. There is no spin–orbit, zero-point or thermal term, and no vibrations were calculated. The free atom is in each method's lowest state, which needn't be the real atom's.", "search": "The learned potentials PET-MAD-S v1.6.0 and PET-OMat-S v1.0.0 (with D3) and a third one relaxed 470 random, grown and altered starts, and any that split or came within 4.3 Å of its periodic image was dropped. r²SCAN+rVV10 at 450 eV on a 1×1 k-mesh shifted off Γ began to relax 24 of their low structures, and went on with 6, of which 4 had the full settings. A potential also chose some of the relaxations' steps, but every structure here ends on DFT's own forces (at most 0.06 eV/Å, or 0.08 in the other relaxed methods). In rev-vdW-DF2 the lone adatom is a lower one, at another site or spin than the one that is printed, from a separate search for its diffusion in the same cell. The clusters had no such search, so that is left out of the agreement on the binding's sign.", "definitions": "A cluster is heaped if an atom sits on top of others, or stands over 1.2 Å above one and clearly further from the slab, so an upright one counts. Any other is called flat, and can be tilted, puckered or even three-dimensional. Either may be a saddle. One under which a bond of the slab has parted counts apart, as reacted. Reactions, alloying and defects weren't searched for. But for their difference, the energies are of the lower of flat and heaped, and a positive binding is a gain.", "known_errors": "This method missed our own marks against measurements. In r²SCAN+rVV10, dimers' binding on metals had a median error of 47% (0.09 eV; always guessing the measured median gives 34%), too strong in 6 of 14, with the right sign in 10 of 11 changes over 0.1 eV. Lone atoms' binding, nearly all on metals, had a median error of 26% (0.53 eV; always guessing the measured median gives 15%), too strong in 21 of 26, with the right sign in 48 of 62 changes over 0.1 eV. Whether the flat cluster of six is the lower gave the observed wetting in 50 of 59 pairs, and wrongly said 'wets' in 9 and 'does not wet' in 0, while guessing that metals alone are wetted gets 50. No nitride, silica or passivated face was among these. A search of twice the effort from another seed, on 25 random pairs of this sort, ended over 0.1 eV lower for 8 of 129 structures and as much higher for 1 (by at most 1.2 eV, or 11% of that one's binding against free atoms). It found 6 forms that the first hadn't, and missed 3. With a denser mesh (and a metal one layer thicker) or a wider sheet, the binding per atom of 12 clusters of four against free atoms moved by at most 0.09 eV (2%). Heaped less flat moved by at most 0.11 eV (10% of its mean size), but for one case whose new search missed the lowest heap, by 2.0 eV.", "doubts": ["Some of these results are doubtful; see the notes after them."], "note": "Its flat form's atoms differ in height by 1.9 Å, so that form isn't a level layer.", "energies_eV": {"heaped less flat, for the whole cluster (positive if flat is lower)": {"r²SCAN+rVV10": -0.23, "PBEsol": -0.52}, "binding per atom, against lone adatoms": {"r²SCAN+rVV10": 0.3, "PBEsol": 0.3, "rev-vdW-DF2": 0.4}, "binding of the last atom, against a lone adatom": {"r²SCAN+rVV10": -0.16, "PBEsol": 0.09, "rev-vdW-DF2": 0.01}, "energy per atom over the bulk metal": {"r²SCAN+rVV10": 1.14, "PBEsol": 1.07, "rev-vdW-DF2": 1.16}, "binding per atom, against free atoms": {"r²SCAN+rVV10": 7.17, "PBEsol": 7.87, "rev-vdW-DF2": 7.1}, "binding against two clusters, of 3 and 2 atoms": {"r²SCAN+rVV10": 1.6, "PBEsol": 2.35, "rev-vdW-DF2": 2.06}}, "agreement_on_the_sign": {"heaped less flat, for the whole cluster (positive if flat is lower)": "all 2 methods agree", "binding per atom, against lone adatoms": "all 2 methods agree"}, "changes_of_form": ["In rev-vdW-DF2 the flat cluster reacted with the surface."], "reacted_over_the_lowest_intact_in_r²SCAN+rVV10_eV": -1.32, "structures_in_r²SCAN+rVV10": {"surface_cell_ang": [[10.87, 0.0], [0.0, 10.87]], "flat": {"shape": "three-dimensional", "raised_atoms": 0, "distances_between_neighbours_ang": [2.76, 2.76, 2.76, 2.77, 2.81, 2.81, 2.83, 2.83], "each_atom's_nearest_in_the_slab_ang": ["Si 2.48, Si 2.57, Si 2.72", "Si 2.48, Si 2.57, Si 2.72", "Si 2.48, Si 2.57, Si 2.72", "Si 2.76, Si 2.77, Si 2.83, Si 2.83, Si 2.83, Si 2.83", "Si 2.48, Si 2.57, Si 2.72"], "heights_over_the_clean_slab's_highest_atom_but_H_ang": [0.85, 0.86, 0.85, -1.06, 0.86], "largest_move_of_a_slab_atom_but_H_ang": 0.94, "bader_charge_e": 2.64, "atoms'_Hirshfeld_moments_muB": [0.2, 0.2, 0.2, 0.0, 0.2], "moment_of_the_cell_muB": 1.0, "highest_filled_and_lowest_empty_level_on_the_mesh_from_the_vacuum_eV": [-4.44, -4.1], "binding_within_the_cluster_lifted_off_and_frozen_eV": 18.66, "binding_of_that_frozen_cluster_to_the_slab_eV": 16.95, "distance_to_its_periodic_image_ang": 6.9, "atoms_from_its_middle_ang": ["Ta -1.99 -0.01 0.38", "Ta 1.99 0.01 0.38", "Ta 0.01 1.99 0.38", "Ta 0.00 0.00 -1.53", "Ta -0.01 -1.99 0.38"], "nearest_slab_atoms_ang": ["Si -2.20 2.20 -0.72", "Si 2.21 -2.21 -0.71", "Si 2.78 0.00 -2.06", "Si 0.00 -2.78 -2.06", "Si -2.78 0.00 -2.06", "Si 0.00 2.78 -2.06", "Si 4.44 0.82 -0.48", "Si -0.82 -4.44 -0.48", "Si -4.45 -0.82 -0.48", "Si 0.82 4.45 -0.48", "Si 1.40 1.40 -3.46", "Si -1.40 -1.40 -3.46", "Si 0.00 0.00 -4.74"]}, "heaped": {"shape": "three-dimensional", "raised_atoms": 3, "distances_between_neighbours_ang": [2.56, 2.65, 2.65, 2.66, 2.72, 2.72, 3.0, 3.01, 3.05], "each_atom's_nearest_in_the_slab_ang": ["Si 2.91, Si 2.93", "Si 2.53, Si 2.61, Si 2.64", "Si 2.55, Si 2.67, Si 2.67, Si 2.86, Si 2.86", "Si 2.53, Si 2.61, Si 2.64", "Si 2.51, Si 2.63, Si 2.64, Si 2.69"], "heights_over_the_clean_slab's_highest_atom_but_H_ang": [1.13, 0.92, -0.92, 0.92, -1.31], "largest_move_of_a_slab_atom_but_H_ang": 0.93, "bader_charge_e": 2.94, "atoms'_Hirshfeld_moments_muB": [0.7, -0.2, 0.1, -0.2, 0.0], "moment_of_the_cell_muB": -1.0, "highest_filled_and_lowest_empty_level_on_the_mesh_from_the_vacuum_eV": [-4.33, -4.01], "binding_within_the_cluster_lifted_off_and_frozen_eV": 20.29, "binding_of_that_frozen_cluster_to_the_slab_eV": 15.55, "distance_to_its_periodic_image_ang": 8.3, "atoms_from_its_middle_ang": ["Ta -1.30 -1.29 0.98", "Ta -0.61 1.26 0.77", "Ta 1.39 1.39 -1.07", "Ta 1.26 -0.61 0.77", "Ta -0.75 -0.75 -1.46"], "nearest_slab_atoms_ang": ["Si 0.49 0.47 -3.27", "Si 0.83 -2.88 -0.25", "Si -2.88 0.83 -0.25", "Si -0.21 3.62 -0.27", "Si 3.63 -0.22 -0.27", "Si -1.15 1.84 -1.75", "Si 1.84 -1.15 -1.75", "Si -2.37 -2.37 -2.87", "Si -1.00 -1.01 -4.36", "Si 3.14 3.13 -2.86", "Si -3.80 -0.94 -1.56", "Si -0.94 -3.81 -1.56", "Si 1.62 4.48 -1.59", "Si 4.49 1.61 -1.59"]}, "reacted": {"shape": "three-dimensional", "distances_between_neighbours_ang": [2.62, 2.66, 2.87, 2.92, 3.0, 3.26, 3.36], "each_atom's_nearest_in_the_slab_ang": ["Si 2.53, Si 2.53, Si 2.56, Si 2.65", "Si 2.54, Si 2.61, Si 2.67, Si 2.70, Si 2.80, Si 2.81", "Si 2.51, Si 2.57, Si 2.59", "Si 2.57, Si 2.59, Si 2.64, Si 2.69, Si 2.77, Si 2.80", "Si 2.48, Si 2.48, Si 2.51, Si 2.57, Si 2.76, Si 2.77"], "heights_over_the_clean_slab's_highest_atom_but_H_ang": [0.44, -1.43, 0.66, -1.58, -0.14], "slab_bonds_parted": {"Si–Si": 6}, "largest_move_of_a_slab_atom_but_H_ang": 3.89, "bader_charge_e": 4.26, "atoms'_Hirshfeld_moments_muB": [0.0, 0.2, 0.1, 0.1, 0.0], "moment_of_the_cell_muB": 1.0, "highest_filled_and_lowest_empty_level_on_the_mesh_from_the_vacuum_eV": [-4.67, -4.42], "distance_to_its_periodic_image_ang": 7.0, "atoms_from_its_middle_ang": ["Ta 0.48 -1.66 0.85", "Ta -0.56 -0.08 -1.02", "Ta 0.83 1.31 1.07", "Ta 2.06 1.85 -1.17", "Ta -2.82 -1.42 0.27"], "nearest_slab_atoms_ang": ["Si -4.36 -0.07 -1.12", "Si -2.61 -3.89 0.28", "Si 0.82 3.71 0.34", "Si -1.36 0.06 1.68", "Si 1.91 -0.70 -1.01", "Si -0.81 -2.88 -0.95", "Si 2.24 -3.37 0.10", "Si -2.54 -1.40 -2.29", "Si 3.11 0.16 0.83", "Si 0.17 1.56 -2.92", "Si 4.59 2.59 -0.94", "Si -0.80 2.58 -1.03", "Si 3.21 4.14 -2.24", "Si -2.68 1.35 0.11", "Si 1.94 2.74 -3.82", "Si -1.05 -0.20 -3.81", "Si -5.64 -1.19 0.49"]}}, "lone_adatom": {"binding_against_the_free_atom_eV": {"r²SCAN+rVV10": 6.87, "PBEsol": 7.57, "rev-vdW-DF2": 6.7}, "in_r²SCAN+rVV10": {"each_atom's_nearest_in_the_slab_ang": ["Si 2.42, Si 2.43, Si 2.43, Si 2.44, Si 2.48, Si 2.48"], "heights_over_the_clean_slab's_highest_atom_but_H_ang": [-0.09], "largest_move_of_a_slab_atom_but_H_ang": 0.68, "bader_charge_e": 0.89, "atoms'_Hirshfeld_moments_muB": [0.0], "moment_of_the_cell_muB": 1.0, "highest_filled_and_lowest_empty_level_on_the_mesh_from_the_vacuum_eV": [-5.09, -4.58]}}, "free_atom's_unpaired_electrons": {"r²SCAN+rVV10": 3.0, "PBEsol": 3.0, "rev-vdW-DF2": 3.0, "HSE06+D3(BJ)": 3.0}, "bulk_metal_cohesive_energy_eV": {"r²SCAN+rVV10": 8.3, "PBEsol": 8.93, "rev-vdW-DF2": 8.26}, "clean_slab_in_r²SCAN+rVV10": {"band_edges_from_the_vacuum_on_a_2x2_mesh_through_Gamma_eV": [-5.36, -4.98]}, "other_runs": "Those of the lone adatom, the clean slab and the other references are in this pair's record of two atoms, and each smaller cluster's in its own.", "notes_on_the_results": {"doubts": ["Under the lone adatom, a slab atom over 4.5 Å away moved by 0.4 Å, so its energy may include a change of the surface itself.", "An atom of the flat cluster of 4 lies 0.9 Å below the slab's highest atom but H, and so in the surface or a hollow of it.", "Under the heaped cluster of 4, a slab atom over 4.5 Å away moved by 0.9 Å, so its energy may include a change of the surface itself.", "An atom of the heaped cluster of 4 lies 1.2 Å below the slab's highest atom but H, and so in the surface or a hollow of it.", "An atom of the flat cluster lies 1.1 Å below the slab's highest atom but H, and so in the surface or a hollow of it.", "An atom of the heaped cluster lies 1.3 Å below the slab's highest atom but H, and so in the surface or a hollow of it.", "The lone adatom is only metastable. A separate search found one that stretches or opens a bond of the surface, and is more strongly bound by 0.70 eV in PBEsol (8% of its binding), 0.77 eV in r²SCAN+rVV10 (10% of its binding) and 0.69 eV in rev-vdW-DF2 (9% of its binding).", "With 5 Ta a learned potential gave a lower structure that came too near its periodic image, such as an endless chain, so a larger cell may hold a lower and longer shape.", "With 2, 3 and 5 Ta a reacted structure lies lower in r²SCAN+rVV10, so the intact ones that the energies use are only metastable.", "The program questioned the state or energy of the lone adatom in HSE06+D3(BJ) (dispersion_reference_change), the heaped cluster of 4 in HSE06+D3(BJ) (dispersion_reference_change) and the clean slab in HSE06+D3(BJ) (dispersion_reference_change)."]}, "run_times": ["relaxations with a learned potential, and not DFT, 5 runs (77 atoms): 1 to 28 s each on one shared H100.", "search for a cluster's structures on the learned potential PET-MAD-S v1.6.0 (77 atoms): 708 s on 8 vCPUs (AMD EPYC).", "search for a cluster's structures on the learned potential PET-OMat-S v1.0.0 (77 atoms): 389 s on 8 vCPUs (AMD EPYC).", "r²SCAN+rVV10 points of a first look at a cluster, in the DFT code, 10 runs (77 atoms): 124 to 285 s each on 8 vCPUs (AMD EPYC, AMD EPYC 9755, Intel Xeon).", "r²SCAN+rVV10 points of a first look at a cluster (first steps chosen on PET-MAD-S v1.6.0, corrected to them), in the DFT code, 7 runs (77 atoms): 182 to 396 s each on 8 vCPUs (AMD EPYC, AMD EPYC 9755, Intel Xeon).", "r²SCAN+rVV10 points of a first look at a cluster (first steps chosen on PET-OMat-S v1.0.0, corrected to them), in the DFT code, 7 runs (77 atoms): 169 to 342 s each on 8 vCPUs (AMD EPYC, AMD EPYC 9755, Intel Xeon).", "r²SCAN+rVV10 points that relax a cluster, in the DFT code, 2 runs (77 atoms): 50 to 232 s each on 8 vCPUs (AMD EPYC 9755, Intel Xeon).", "r²SCAN+rVV10 points that relax a cluster (first steps chosen on PET-MAD-S v1.6.0, corrected to them), in the DFT code, 3 runs (77 atoms): 139 to 266 s each on 8 vCPUs (AMD EPYC 9755, Intel Xeon).", "r²SCAN+rVV10 points that relax a cluster (first steps chosen on PET-OMat-S v1.0.0, corrected to them), in the DFT code (77 atoms): 133 s on 8 vCPUs (AMD EPYC 9755).", "r²SCAN+rVV10 points that relax a cluster, with the search for lower states, in the DFT code, 2 runs (77 atoms): 263 to 1,561 s each on 16 vCPUs (AMD EPYC, Intel Xeon).", "r²SCAN+rVV10 points that relax a cluster, with the search for lower states (first steps chosen on PET-MAD-S v1.6.0, corrected to them), in the DFT code, 2 runs (77 atoms): 325 to 545 s each on 16 vCPUs (AMD EPYC, Intel Xeon).", "PBEsol points that relax a cluster, with the search for lower states, in the DFT code (77 atoms): 265 s on 16 vCPUs (AMD EPYC 9755).", "rev-vdW-DF2 points that relax a cluster, with the search for lower states, in the DFT code (77 atoms): 431 s on 16 vCPUs (Intel Xeon 6975P-C).", "r²SCAN+rVV10 single points of a cluster lifted off its slab, with the search for lower states, in the DFT code, 2 runs (5 atoms): 118 to 1,187 s each on 8 vCPUs (AMD EPYC 9755, Intel Xeon).", "PBEsol points that relax a cluster, with the search for lower states (first steps chosen on PET-MAD-S v1.6.0, corrected to them), in the DFT code (77 atoms): 207 s on 16 vCPUs (AMD EPYC).", "rev-vdW-DF2 points that relax a cluster, with the search for lower states (first steps chosen on PET-MAD-S v1.6.0, corrected to them), in the DFT code (77 atoms): 249 s on 16 vCPUs (Intel Xeon 6975P-C)."]}